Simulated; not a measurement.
{"series": "Adsorption of the compounds MCp2 on amorphous Al₂O₃ with 7.2 OH per nm²", "what_changes": "the central atom M", "about": "These values are gathered from the members' own records, and the series may have further members that aren't given here. A pair of members is compared in the methods that have both. The methods disagree on it if two put it in opposite orders, each by more than any stated margin, and it's otherwise too close to tell if one is within that margin. Signs are counted likewise. A percentage is null where the mean size is within the margin. Agreement between methods doesn't show that they're right.", "quantities": [{"quantity": "adsorption energy, in eV", "methods_and_checks": ["Plane-wave PAW DFT, with one adsorbate in a periodic slab's cell. A learned potential proposed the poses, r²SCAN+rVV10 relaxed the best, and the other functionals took its lowest structure, which they relaxed again on metals and left as it was elsewhere, so another form may be lower in them. Each value is for the lowest structure found in which the adsorbate stays whole, counted from the clean slab and the free adsorbate, and is negative for binding. A member that reacted in every start, or in effect in its lowest structure, is missing. Reactions weren't searched for and no barrier was calculated, so a member with no remark on a lower product may be only metastable too. Members can also differ in their cell, as each one's coverage shows, and unlike surfaces in their slab's thickness and in how fully they're ended."], "members": [{"member": "CoCp2", "note": "0.9 per nm²; no bond to the surface; counted from a metastable form of the clean slab; its class is unchecked against measurements", "r²SCAN+rVV10": -0.86, "rev-vdW-DF2": -0.76, "RPBE-D3": -0.87, "HSE06-D3": -0.94, "ωB97M-V": -0.93}, {"member": "NiCp2", "note": "0.9 per nm²; no bond to the surface; counted from a metastable form of the clean slab; its class is unchecked against measurements", "r²SCAN+rVV10": -0.86, "rev-vdW-DF2": -0.76, "RPBE-D3": -0.86, "HSE06-D3": -0.94, "ωB97M-V": -0.92}, {"member": "RuCp2", "note": "0.9 per nm²; no bond to the surface; counted from a metastable form of the clean slab; its class is unchecked against measurements", "r²SCAN+rVV10": -0.87, "rev-vdW-DF2": -0.75, "RPBE-D3": -0.87, "HSE06-D3": -0.97, "ωB97M-V": -0.94}], "agreement": {"margin": 0.05, "all methods": {"on_each_member's_sign": {"agree": 3, "disagree": 0}, "on_each_pair's_order": {"agree": 0, "disagree": 0, "too_close_to_tell": 3}}, "rev-vdW-DF2 against r²SCAN+rVV10": {"on_each_member's_sign": {"agree": 3, "disagree": 0}, "on_each_pair's_order": {"agree": 0, "disagree": 0, "too_close_to_tell": 3}, "mean_difference": 0.107, "mean_absolute_difference_as_percent_of_the_mean_size": 12.4, "mean_absolute_difference_in_changes_between_members_as_percent_of_their_mean_size": null}, "RPBE-D3 against r²SCAN+rVV10": {"on_each_member's_sign": {"agree": 3, "disagree": 0}, "on_each_pair's_order": {"agree": 0, "disagree": 0, "too_close_to_tell": 3}, "mean_difference": -0.00333, "mean_absolute_difference_as_percent_of_the_mean_size": 0.4, "mean_absolute_difference_in_changes_between_members_as_percent_of_their_mean_size": null}, "HSE06-D3 against r²SCAN+rVV10": {"on_each_member's_sign": {"agree": 3, "disagree": 0}, "on_each_pair's_order": {"agree": 0, "disagree": 0, "too_close_to_tell": 3}, "mean_difference": -0.0867, "mean_absolute_difference_as_percent_of_the_mean_size": 10.0, "mean_absolute_difference_in_changes_between_members_as_percent_of_their_mean_size": null}, "ωB97M-V against r²SCAN+rVV10": {"on_each_member's_sign": {"agree": 3, "disagree": 0}, "on_each_pair's_order": {"agree": 0, "disagree": 0, "too_close_to_tell": 3}, "mean_difference": -0.0667, "mean_absolute_difference_as_percent_of_the_mean_size": 7.7, "mean_absolute_difference_in_changes_between_members_as_percent_of_their_mean_size": null}}}]}